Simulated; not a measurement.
{"material": "I4/mcm Ta₂Si(101) on P6₃/mmc MoTe₂(0001)", "family": "metals on semiconductors and insulators", "design": {"substrate": "MoTe2", "film": "Ta2Si", "fit": 1}, "method": "One abrupt interface between two stoichiometric slabs in vacuum, at 0 K, with the film strained to the substrate. Indices are on the axes of each space group's standard setting. Each crystal was relaxed beforehand in r²SCAN+rVV10 in VASP. The learned potential PET-MAD ranked its faces and endings, and with D3 chose the arrangement, and but for magnetic metals and some other magnets set the film's thinning and inner displacements and each slab's far face, which DFT holds as they are. r²SCAN+rVV10 in our DFT code (PAW, 480 eV, dipole correction) relaxed up to 6 Å on each side of the interface, and the same atoms of each slab alone, for up to three pairs of endings. The values are those of the pair with the highest work of separation less the cost of its two cuts, which is the potential's less what the bare slabs gain in DFT. Band edges are those of the unstrained bulk crystals in HSE06, plus any spin–orbit shift from r²SCAN in VASP, lined up by the atoms' potentials in each slab's middle, and followed to the interface along any field there.", "check_against_measurements": {"summary": "The barriers were compared with published measurements on 249 pairs, whatever face was measured and with a pair's two barriers related by its measured gap, and were 0.45 eV off for electrons and 0.53 for holes (root mean square), with the largest misses on wide gaps. Their differences between two substrates under one metal beat predicting none, though for electrons only narrowly without the gaps of over 5 eV, but those between two metals on one substrate didn't: they were 0.44 eV off against 0.38, though 70% of those measured at 0.2 eV or more had the right sign. The works were compared with those of 62 pairs, mostly from liquid drops on ceramics or glass and then raised by 28% (the median by which the solid metals' calculated surface energies exceed their liquids' measured surface tensions), and were 0.76 J/m² too high on average, most of all on nitrides, SiC and diamond, and their differences were worse than predicting none (1.04 against 0.54 J/m²). The dipole is unchecked. Where two metals' barriers were calculated to differ by 0.65 eV or more, the measured difference was typically a third of that, so a ranking of metals is the calculation's, and may not hold in real contacts. The 25 electron barriers that were calculated at 0.6 eV or less, with 1.5 eV or more for holes, were 0.5 eV too low on average. About a fifth of the library was added after this comparison: most of its magnets, ordered alloys and semimetals, every crystal of over 24 atoms, and those with Pr, Nd or a noble gas. Eleven electron barriers with those metals, seven of them Cr's, were then 0.77 eV off, or 0.43 without Cr on BN, which was 2.2 eV too low. Three more were stopped unfinished.", "properties": {"electron barrier": {"bar": "missed, with an error in a change of substrate of 0.63 eV, against a bar of 0.40 and 1.31 for predicting no change", "least_change_taken_as_resolved": "0.65 eV"}, "hole barrier": {"bar": "missed, with an error in a change of substrate of 0.80 eV, against a bar of 0.40 and 1.71 for predicting no change", "least_change_taken_as_resolved": "0.8 eV"}}, "failed": {"a barrier's change between two metals on one substrate": "an error of 0.44 eV, against a bar of 0.40 and 0.38 for predicting no change", "work of separation": "an error in a change of 1.04 J/m², against a bar of 0.45 and 0.54 for predicting no change"}}, "known_limit": "Against measurements of liquid metals on crystals with a gap, this method's works of separation did worse than predicting no change. They are those of ideal, clean faces, and can be many times the measured ones, above all on diamond, SiC and nitrides.", "warnings": ["Nothing tests how far the two crystals would react in time, or whether this interface could be grown. Other faces, endings or oxygen contents can give very different values."], "substrate": {"formula": "MoTe2", "space_group": "P6_3/mmc", "lattice_lengths_A": [3.546, 3.546, 14.239], "face": "(0001)", "cells_in_the_ending": 1, "outer_planes_before_relaxing": "Te, Mo at 1.8 Å", "on_the_relaxed_bare_face": "each element's outermost atom lies at a depth of 0.0 Å for Te and 1.8 Å for Mo", "hse06_gap_eV": 1.21, "r2scan_rvv10_gap_without_spin_orbit_coupling_eV": 0.9, "spin_orbit_coupling_included": true, "bare_ionisation_energy_eV": 5.14, "bare_electron_affinity_eV": 3.93}, "film": {"formula": "Ta2Si", "space_group": "I4/mcm", "lattice_lengths_A": [6.152, 6.152, 5.042], "face": "(101)", "cells_in_the_ending": 1, "outer_planes_before_relaxing": "Ta, Si at 0.3 Å, Ta at 0.7 Å, Ta at 1.9 Å", "on_the_relaxed_bare_face": "each element's outermost atom lies at a depth of 0.0 Å for Si and 0.1 Å for Ta", "note": "The lattice lengths are the unstrained crystal's, and the bare levels the strained film's.", "bare_work_function_eV": 4.12}, "fit": "3 cells of Ta₂Si(101) on 7 of MoTe₂(0001), with [010] along [1-100], in 76.2 Å² and 138 atoms; the film is strained by +4.0% and −0.2% in the plane and −1.0% along its normal", "values": {"electron_barrier_eV": 0.37, "hole_barrier_eV": 0.84, "work_of_separation_J_per_m2": 1.13, "shortest_distance_across_A": 2.78, "interface_dipole_eV": -0.17}, "standard_errors": {}, "definitions": {"electron_barrier_eV": "The substrate's conduction edge less the Fermi level.", "hole_barrier_eV": "The Fermi level less the substrate's valence edge.", "work_of_separation_J_per_m2": "The energy to part the interface into two relaxed slabs, with the film still strained.", "shortest_distance_across_A": "The shortest distance between an atom of the substrate and one of the film.", "interface_dipole_eV": "How far joining raises the film's levels against the substrate's, from where a common vacuum level puts them."}, "search": ["the learned potential PET-MAD, with D3's dispersion, relaxed 32 placings, and has a work of separation of 1.34 J/m² for this one", "MoTe₂ ends, before relaxing and in one cell of its face, in Te, Mo at 1.8 Å", "Ta₂Si ends, before relaxing and in one cell of its face, in Ta, Si at 0.3 Å, Ta at 0.7 Å, Ta at 1.9 Å"], "other_endings": [], "bonding": "shortest distance across 2.78 Å (Ta–Te, the film's atom first); contacts within 1.17 times their covalent radii and 0.7 Å of both atoms' shortest: Ta–Te 9.2 per nm² at 2.78–3.17 Å", "structure": {"cell_A": [[0.0, 6.142, 0.0], [-12.41, -3.071, 0.0], [0.0, 0.0, 50.4]], "symbols": "Te Mo Te Te Mo Te Te Mo Te Te Mo Te Te Mo Te Te Mo Te Te Mo Te Te Mo Te Te Mo Te Te Mo Te Te Mo Te Te Mo Te Te Mo Te Te Mo Te Te Mo Te Te Mo Te Te Mo Te Te Mo Te Te Mo Te Te Mo Te Te Mo Te Te Mo Te Te Mo Te Te Mo Te Te Mo Te Te Mo Te Te Mo Te Te Mo Te Ta Si Ta Ta Si Ta Ta Si Ta Ta Si Ta Ta Si Ta Ta Si Ta Ta Si Ta Ta Si Ta Ta Si Ta Ta Si Ta Ta Si Ta Ta Si Ta Ta Si Ta Ta Si Ta Ta Si Ta Ta Si Ta Ta Si Ta Ta Si Ta", "substrate_atoms": 84, "positions_from_the_learned_potential_A": [[-8.87, 1.02, 6.56], [-10.64, 2.05, 8.34], [-8.87, 1.02, 10.14], [-10.64, 2.05, 13.62], [-8.86, 1.02, 15.41], [-10.64, 2.05, 17.21], [-8.86, 1.02, 20.74], [-10.64, 2.05, 22.53], [-8.86, 1.02, 24.33], [-10.6, 2.1, 27.79], [-9.01, 0.98, 29.67], [-10.68, 2.15, 31.65], [-5.32, 1.02, 6.56], [-7.1, 2.05, 8.34], [-5.32, 1.02, 10.14], [-7.09, 2.05, 13.62], [-5.32, 1.02, 15.41], [-7.09, 2.05, 17.21], [-5.32, 1.02, 20.74], [-7.09, 2.05, 22.53], [-5.32, 1.02, 24.33], [-7.18, 2.04, 27.87], [-5.26, 1.14, 29.58], [-7.14, 2.05, 31.32], [-7.1, 4.09, 6.56], [-8.87, -1.02, 8.34], [-7.1, 4.09, 10.14], [-8.86, -1.02, 13.62], [-7.09, 4.09, 15.41], [-8.86, -1.02, 17.21], [-7.09, 4.09, 20.74], [-8.86, -1.02, 22.53], [-7.09, 4.09, 24.33], [-8.86, -0.98, 27.8], [-7.13, 4.14, 29.59], [-8.75, -1.02, 31.56], [-1.78, 1.02, 6.56], [-3.55, 2.05, 8.34], [-1.78, 1.02, 10.14], [-3.55, 2.05, 13.62], [-1.77, 1.02, 15.41], [-3.55, 2.05, 17.21], [-1.77, 1.02, 20.74], [-3.55, 2.05, 22.53], [-1.77, 1.02, 24.33], [-3.56, 2.02, 27.68], [-1.96, 0.94, 29.56], [-3.53, 2.06, 31.5], [-3.55, 4.09, 6.56], [-5.33, -1.02, 8.34], [-3.55, 4.09, 10.14], [-5.32, -1.02, 13.62], [-3.55, 4.09, 15.41], [-5.32, -1.02, 17.21], [-3.55, 4.09, 20.74], [-5.32, -1.02, 22.53], [-3.55, 4.09, 24.33], [-5.26, -1.01, 27.85], [-3.41, 3.97, 29.54], [-5.22, -1.01, 31.21], [-10.64, -2.05, 6.56], [-0.01, 2.05, 8.34], [-10.64, -2.05, 10.14], [0.0, 2.05, 13.62], [-10.64, -2.05, 15.41], [0.0, 2.05, 17.21], [-10.64, -2.05, 20.74], [0.0, 2.05, 22.53], [-10.64, -2.05, 24.33], [-12.37, -1.02, 27.96], [-10.43, -2.11, 29.67], [-0.02, 2.05, 31.17], [-0.0, 4.09, 6.56], [-1.78, 5.12, 8.34], [-0.01, 4.09, 10.14], [-1.77, 5.12, 13.62], [0.0, 4.09, 15.41], [-1.77, 5.12, 17.21], [0.0, 4.09, 20.74], [-1.77, 5.12, 22.53], [0.0, 4.09, 24.33], [-1.72, 5.09, 27.74], [-12.34, 1.21, 29.6], [-1.78, 5.09, 31.36], [-7.52, 1.04, 43.77], [-1.78, -0.0, 43.84], [-4.34, 0.92, 43.2], [-6.04, -0.98, 42.11], [-8.59, -0.02, 41.73], [-2.77, 5.14, 41.4], [-4.39, 0.96, 40.18], [-6.91, -0.02, 39.83], [-5.27, 4.03, 39.47], [-2.78, 5.15, 38.27], [-5.28, 0.01, 37.9], [-7.78, -0.98, 37.54], [-5.28, 4.04, 36.35], [-3.6, 0.01, 36.01], [-6.15, 0.93, 35.59], [-7.85, -1.0, 34.39], [-2.04, -0.04, 34.03], [-4.62, -1.05, 33.92], [-11.66, -2.03, 43.77], [-5.92, 3.07, 43.84], [-8.48, 3.99, 43.2], [-10.18, 2.09, 42.11], [-0.31, -0.02, 41.73], [-6.91, 2.07, 41.4], [-8.53, -2.11, 40.18], [-11.05, 3.05, 39.83], [-9.41, 0.96, 39.47], [-6.91, 2.08, 38.24], [-9.4, 3.07, 37.9], [-11.9, 2.09, 37.56], [-9.4, 0.97, 36.32], [-7.76, 3.05, 35.96], [-10.31, -2.14, 35.64], [-11.91, 2.09, 34.42], [-6.17, 3.03, 34.01], [-8.66, 1.93, 33.81], [-3.38, 4.11, 43.77], [-10.05, -0.0, 43.84], [-0.2, 3.99, 43.2], [-1.9, 2.09, 42.11], [-4.45, 3.05, 41.73], [-11.04, -1.0, 41.4], [-0.26, 4.04, 40.18], [-2.77, 3.05, 39.83], [-1.13, 0.96, 39.47], [-11.04, -1.0, 38.27], [-1.14, 3.08, 37.91], [-3.64, 2.09, 37.56], [-1.13, 0.97, 36.37], [-11.89, 0.0, 36.02], [-2.02, 4.02, 35.63], [-3.64, 2.08, 34.38], [-10.38, -0.09, 34.05], [-0.48, 2.05, 33.93]], "relaxed_positions_A": [[-8.87, 1.02, 6.56], [-10.64, 2.05, 8.34], [-8.87, 1.02, 10.14], [-10.64, 2.05, 13.62], [-8.86, 1.02, 15.41], [-10.64, 2.05, 17.21], [-8.86, 1.02, 20.74], [-10.64, 2.05, 22.53], [-8.86, 1.02, 24.33], [-10.63, 2.04, 27.83], [-8.97, 0.91, 29.67], [-10.69, 2.09, 31.57], [-5.32, 1.02, 6.56], [-7.1, 2.05, 8.34], [-5.32, 1.02, 10.14], [-7.09, 2.05, 13.62], [-5.32, 1.02, 15.41], [-7.09, 2.05, 17.21], [-5.32, 1.02, 20.74], [-7.09, 2.05, 22.53], [-5.32, 1.02, 24.33], [-7.16, 1.98, 27.87], [-5.26, 1.07, 29.61], [-7.15, 1.98, 31.37], [-7.1, 4.09, 6.56], [-8.87, -1.02, 8.34], [-7.1, 4.09, 10.14], [-8.86, -1.02, 13.62], [-7.09, 4.09, 15.41], [-8.86, -1.02, 17.21], [-7.09, 4.09, 20.74], [-8.86, -1.02, 22.53], [-7.09, 4.09, 24.33], [-8.88, -1.05, 27.81], [-7.16, 4.06, 29.61], [-8.77, -1.1, 31.55], [-1.78, 1.02, 6.56], [-3.55, 2.05, 8.34], [-1.78, 1.02, 10.14], [-3.55, 2.05, 13.62], [-1.77, 1.02, 15.41], [-3.55, 2.05, 17.21], [-1.77, 1.02, 20.74], [-3.55, 2.05, 22.53], [-1.77, 1.02, 24.33], [-3.57, 1.98, 27.7], [-1.92, 0.96, 29.58], [-3.55, 2.03, 31.5], [-3.55, 4.09, 6.56], [-5.33, -1.02, 8.34], [-3.55, 4.09, 10.14], [-5.32, -1.02, 13.62], [-3.55, 4.09, 15.41], [-5.32, -1.02, 17.21], [-3.55, 4.09, 20.74], [-5.32, -1.02, 22.53], [-3.55, 4.09, 24.33], [-5.33, -1.05, 27.85], [-3.51, 3.94, 29.55], [-5.28, -1.05, 31.29], [-10.64, -2.05, 6.56], [-0.01, 2.05, 8.34], [-10.64, -2.05, 10.14], [0.0, 2.05, 13.62], [-10.64, -2.05, 15.41], [0.0, 2.05, 17.21], [-10.64, -2.05, 20.74], [0.0, 2.05, 22.53], [-10.64, -2.05, 24.33], [-12.4, -1.07, 27.9], [-10.53, -2.1, 29.67], [-0.05, 2.0, 31.28], [-0.0, 4.09, 6.56], [-1.78, 5.12, 8.34], [-0.01, 4.09, 10.14], [-1.77, 5.12, 13.62], [0.0, 4.09, 15.41], [-1.77, 5.12, 17.21], [0.0, 4.09, 20.74], [-1.77, 5.12, 22.53], [0.0, 4.09, 24.33], [-1.76, 5.06, 27.78], [-12.38, 1.07, 29.62], [-1.82, 5.06, 31.34], [-7.51, 1.11, 43.9], [-1.77, 0.06, 43.98], [-4.33, 0.98, 43.33], [-6.03, -0.92, 42.24], [-8.57, 0.05, 41.86], [-2.76, 5.21, 41.53], [-4.38, 1.03, 40.31], [-6.9, 0.04, 39.96], [-5.26, 4.1, 39.6], [-2.8, 5.21, 38.38], [-5.27, 0.09, 38.02], [-7.76, -0.93, 37.66], [-5.25, 4.14, 36.44], [-3.56, 0.07, 36.1], [-6.08, 1.0, 35.7], [-7.78, -0.93, 34.46], [-1.97, 0.01, 34.09], [-4.57, -0.98, 33.99], [-11.64, -1.96, 43.9], [-5.9, 3.14, 43.98], [-8.47, 4.05, 43.33], [-10.16, 2.16, 42.24], [-0.3, 0.05, 41.86], [-6.9, 2.14, 41.53], [-8.52, -2.04, 40.31], [-11.03, 3.12, 39.96], [-9.39, 1.03, 39.6], [-6.94, 2.14, 38.35], [-9.4, 3.15, 38.01], [-11.89, 2.15, 37.68], [-9.36, 1.07, 36.42], [-7.7, 3.13, 36.05], [-10.25, -2.04, 35.72], [-11.84, 2.17, 34.52], [-6.11, 3.09, 34.12], [-8.68, 2.08, 33.91], [-3.37, 4.18, 43.9], [-10.04, 0.06, 43.98], [-0.19, 4.05, 43.33], [-1.89, 2.16, 42.24], [-4.44, 3.12, 41.86], [-11.03, -0.93, 41.53], [-0.24, 4.1, 40.31], [-2.76, 3.12, 39.96], [-1.12, 1.03, 39.6], [-11.06, -0.94, 38.37], [-1.13, 3.16, 38.02], [-3.62, 2.15, 37.69], [-1.1, 1.06, 36.47], [-11.85, 0.08, 36.11], [-1.98, 4.08, 35.71], [-3.57, 2.11, 34.45], [-10.31, 0.01, 34.15], [-0.43, 2.12, 34.03]], "largest_force_eV_per_A": 0.056}, "run_times": ["structure search with the learned potential PET-MAD and D3 (138 atoms): 195 s on 16 vCPUs (AMD EPYC).", "r²SCAN+rVV10 potentials and edges of a bulk crystal in our DFT code (6 atoms): 4 s on 16 vCPUs (AMD EPYC).", "HSE06 band edges of a bulk crystal in our DFT code (6 atoms): 31 s on 16 vCPUs (Intel Xeon).", "r²SCAN+rVV10 relaxation of a slab in our DFT code, 3 runs (54 to 138 atoms): 132 to 2,070 s each on 16 vCPUs (Intel Xeon).", "r²SCAN+rVV10 single point of a slab in our DFT code (138 atoms): 355 s on 60 vCPUs (Intel Xeon).", "r²SCAN+rVV10 single point of a slab in our DFT code, 2 runs (54 to 84 atoms): 89 to 319 s each on 16 vCPUs (Intel Xeon)."]}